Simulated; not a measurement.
{"formula": "LiGdW2O8", "space_group": "P-1", "property": "Bader charges", "method": {"name": "r²SCAN, with Bader's analysis of the density", "program": "our DFT code", "known_error": "In our tests on over 100 crystals, our DFT code's and VASP's mean charges of an element differed by 0.01 e in the median, and by about 0.3 e at most, in perchlorates, where our DFT code's match a calculation with all the electrons."}, "notes": ["Sites are numbered by element in the order of the structure's list, and are given only where an element's atoms differ by 0.05 e or more.", "A Bader charge is not an oxidation state: in a salt it's usually smaller, and in an alloy it also counts how the atoms share the space.", "Our own script averages the atoms' charges, and gives any maximum of the density on a bond between two like atoms of a non-metal or metalloid to those atoms.", "The values leave out spin–orbit coupling.", "The remaining notes are on the crystal's structure and ground state.", "In a wide-gap oxide of Ti, V, Nb, Ta, Mo or W, the gap in r²SCAN is typically 0 to 15% below the measured edge of absorption, by our tests.", "r²SCAN can choose the wrong magnetic order, or give one to a crystal that really has none."], "caution": "The crystal's structure or ground state is in some doubt; see the notes after the results.", "values": {"mean_charges_e": {"Li": 0.91, "Gd": 2.3, "W": 3.08, "O": -1.17}, "charges_of_unlike_sites_e": {"O1": -1.15, "O2": -1.23, "O3": -1.16, "O4": -1.14, "O5": -1.05, "O6": -1.2, "O7": -1.14, "O8": -1.3}, "mean_basin_volumes_Å3": {"Li": 3.5, "Gd": 14.2, "W": 9.1, "O": 14.4}}, "structure": {"cell": {"a": 7.021, "b": 7.301, "c": 7.374, "alpha": 114.66, "beta": 115.23, "gamma": 91.29}, "sites": [["Li", "2i", 0.2534, 0.1727, 0.5016], ["Gd", "2i", 0.1792, 0.7865, 0.9582], ["W", "2i", 0.2585, 0.7954, 0.5284], ["W", "2i", 0.3534, 0.3962, 0.2067], ["O", "2i", 0.0426, 0.8075, 0.5991], ["O", "2i", 0.1347, 0.4878, 0.3006], ["O", "2i", 0.1793, 0.1379, 0.0608], ["O", "2i", 0.1787, 0.8615, 0.3032], ["O", "2i", 0.2862, 0.4885, 0.0083], ["O", "2i", 0.3849, 0.6725, 0.7647], ["O", "2i", 0.4513, 0.0382, 0.7517], ["O", "2i", 0.4849, 0.3278, 0.5124]], "relaxed_in": "r²SCAN", "starting_structure": "a guess, made by putting other elements into another crystal's structure, and relaxing or resizing it with learned potentials"}, "ground_state": {"method": "r²SCAN", "program": "our DFT code", "energy_above_hull_meV_per_atom": 0, "magnetic_order": "ferromagnetic", "kind_of_order_is_decided_in_this_method": false}, "notes_on_the_results": {"notes": ["The remaining notes are on the crystal's structure and ground state.", "The magnetic order is undecided, since the lowest states are too close to rank with confidence."]}, "run_times": {"this_property": ["Our DFT code, r²SCAN single point with Bader charges (24 atoms, 150 k-points, spin-polarised): 92 s on 16 vCPUs (Intel Xeon)."]}}